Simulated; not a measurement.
{"capacitor": "A film of wurtzite AlN (0001), 8 cation planes thick, at the polar bulk's lattice, between O-ended IrO₂(101) electrodes, polarised upwards, with one N moved from the film's outermost layer into the electrode at the bottom face", "model": "It's a periodic stack at 0 K, which starts as one domain with abrupt, coherent interfaces, though the search may move their outermost anions. One slab of the electrode joins the film's top to the next image's bottom, which shorts the capacitor. The cell's area is 50.0 Å², each plane has 6 of the film's cations, and the electrodes are strained onto it. Unless a change is named, the film starts stoichiometric, in whole bilayers. Polarisation is counted from the flat, layered form's, so it points to the metal-polar face.", "method": "Plane-wave PAW DFT in VASP 6.6.1 at 520 eV, with 3 irreducible k-points, Gaussian smearing of 0.15 eV and no spin. For each face the learned potential PET-MAD proposed structures, from a basin-hopping search of the registry and the outermost atoms' places, at one orientation of the electrode. Where it found several low ones, they were ranked by three DFT steps each, in a film of 6 cation planes whose middle was held as in the bulk. The whole stack's atoms and its third cell vector were then relaxed in r²SCAN+rVV10, with PET-MAD proposing the steps. Every other method is a single point on that structure. In that relaxed stack PET-MAD tried 6 anions to take, 24 places for the atom and 85 starts in which it takes the site of one of the electrode's own non-metal atoms, which goes to the face. After three DFT steps its best starts had 0.79 eV and 0.00 eV over the one that was relaxed in r²SCAN+rVV10, as a neutral cell. The defect repeats every 50 Å² (2.0×10¹⁴ cm⁻²), with its nearest image 5.4 Å away. A defect can trade electrons with the electrodes, and a charged one is then a sheet of charge, which can cost more than a dilute one would. No atom enters or leaves the cell. Where atoms took each other's sites, the defect is given where it ended. The emptied site is carried with the cation planes beside it. The bands' shifts are those of the electrostatic potential at the cations. A barrier is the distance from the Fermi level to the film's band edge, extrapolated to its outermost cations along the straight line of the electrostatic potential at its middle's atoms, whose slope is the field. In a polar (001) fluorite that line is fitted with a tail from each face, which falls to 31% a plane, so its field is the one that the middle would have without the faces' distortions. r²SCAN+rVV10's edges are those of a crystal that repeats the film's middle, on a Γ-centred mesh and without spin–orbit coupling. A layer's offset is null where it lacks a fifth or more of the bulk's anions.", "known_errors": "These energies have no measured values to be checked against. Faces of nearly the same energy can have very different barriers, and the search can miss a lower one. Between HfO₂, Hf₀.₅Zr₀.₅O₂ and ZrO₂ on one electrode, beyond the usual shift between those films, 30% of the barriers differed by over 0.25 eV (14% of their mean), and the worst by 2.5 eV, which can reverse the change on switching. So such a difference may come from the face that was found, and not from the film or electrode.", "numerical_checks": "The relaxation took 3 DFT points, and left a largest force of 0.030 eV/Å. A single point with spin ended with moments of up to 0.36 µB, on Ir, and an energy 0.037 eV a cell lower.", "doubts": ["Some of these results are doubtful; see the notes after them."], "the_film's_bulk": {"lattice": "stress-free", "atoms_in_its_cell": 4, "that_cell's_r²SCAN+rVV10_edges_A": [3.101, 3.101, 4.968], "angles_deg": [90.0, 90.0, 120.0], "gaps_eV": {"r²SCAN+rVV10": 4.93, "PBEsol": 4.22, "LDA": 4.32, "RPBE": 4.34, "TASK": 6.01, "HSE06": 5.67}, "the_polar_phase's_r²SCAN+rVV10_polarisation_across_the_film_uC_per_cm2": 135.2, "its_PBEsol_optical_permittivity": 4.7}, "the_electrodes": {"crystal": "rutile IrO₂", "face": "O-ended IrO₂(101)", "r²SCAN+rVV10_bulk_a_b_c_A": [4.493, 4.493, 3.176], "principal_strains_to_fit_the_film_percent": [3.5, -2.4], "atomic_planes": 12, "atoms_in_its_first_plane": {"O": 4}}, "an_exchange_of_atoms": "The moved N has taken the site of one of the electrode's O, which ended 0.1 Å from the emptied site, at a height of -0.4 Å. So the energy is that of this exchange, which can be several eV under that of a vacancy and an interstitial.", "energy_to_make_it_eV": {"r²SCAN+rVV10": -1.86, "PBEsol": -1.73, "LDA": -1.71, "RPBE": -1.81, "the_methods_agree_in_sign": "yes", "PBEsol_on_a_finer_k-mesh": -1.74, "r²SCAN+rVV10_with_spin": -1.86}, "without_the_defect": {"outcome": "It stays polar, with 99% of the bulk's polarisation across its middle.", "r²SCAN+rVV10_barriers_at_the_bottom_and_top_eV": {"for_electrons": [3.45, 3.04], "for_holes": [1.46, 1.87]}, "r²SCAN+rVV10_upward_field_MV_per_cm": -2.4}, "r²SCAN+rVV10_surroundings": {"the_emptied_site": {"height_above_the_bottom_cation_plane_A": -0.52, "its_nearest_atoms_before_A": "Al 1.81; Al 1.87; Al 1.92; Ir 2.18; O 2.40; O 2.51; N 2.93; Al 2.94", "and_after_A": "O 0.13; Al 1.84; Al 1.89; Al 1.97; Ir 2.25; O 2.32; O 2.45; N 2.92"}, "the_moved_or_added_atom": {"height_above_the_bottom_cation_plane_A": -4.5, "its_nearest_atoms_A": "Ir 1.88; Ir 1.93; Ir 1.93; O 2.51; O 2.70; O 2.73; O 2.77; N 2.82", "Bader_charge_e": -0.67, "depth_past_the_electrode's_first_plane_of_metal_A": 1.81}, "electrons_that_the_electrode's_own_atoms_gain_at_the_bottom_and_top_by_Bader": [1.17, 0.0], "cation_planes_from_the_bottom": {"height_A": [0.0, 2.51, 4.99, 7.47, 9.96, 12.44, 14.92, 17.42], "cations'_offset_above_their_layer's_anions_A": [1.09, 0.58, 0.58, 0.59, 0.59, 0.59, 0.59, 0.59], "that_offset_in_the_bulk_A": [0.59, 0.59, 0.59, 0.59, 0.59, 0.59, 0.59, 0.59], "states_at_the_Fermi_level_per_eV_and_cation": [0.0054, 0.00027, 2.9e-05, 6.3e-06, 2.3e-05, 0.00022, 0.0025, 0.0079], "cations'_mean_Bader_charge_e": [2.43, 2.4, 2.4, 2.4, 2.4, 2.4, 2.4, 2.38], "that_offset_without_the_defect_A": [0.99, 0.58, 0.58, 0.58, 0.58, 0.58, 0.58, 0.58], "the_defect's_shift_of_the_bands_against_the_Fermi_level_eV": [-0.53, -0.3, -0.25, -0.21, -0.16, -0.12, -0.07, -0.04]}}, "r²SCAN+rVV10_structure": {"formula": "N48Al48O32Ir16", "cell_A": [[0.0, 5.371, 0.0], [-9.302, 0.0, 0.0], [-1.403, 2.013, 30.276]], "only_these_atoms_are_printed": "those within 4.5 Å of the defect", "the_emptied_site_x_y_z_A": [-9.16, 3.61, -0.52], "atoms_x_y_z_A": "O -3.64 3.74 -8.50; Ir -6.74 2.74 -7.76; Ir -4.43 0.07 -7.75; O -5.92 4.38 -7.02; O -5.25 1.71 -6.99; O -8.26 0.21 -6.02; O -2.88 2.90 -5.99; O -7.55 2.90 -5.96; O -3.65 0.20 -5.92; Ir -9.08 1.87 -5.29; Ir -2.09 4.59 -5.27; Ir -4.43 1.94 -5.18; Ir -6.70 4.56 -5.18; O -0.50 3.61 -4.61; N -5.28 3.54 -4.50; O -5.97 0.92 -4.46; O -8.33 2.03 -3.43; O -2.88 4.76 -3.43; O -7.59 4.78 -3.42; O -3.60 2.07 -3.34; Ir -9.14 3.71 -2.77; Ir -4.53 3.82 -2.74; Ir -2.02 1.03 -2.64; Ir -6.77 1.09 -2.57; O -0.48 0.00 -2.10; O -1.38 2.78 -2.05; N -5.44 5.29 -2.02; N -5.93 2.77 -1.86; N -7.69 0.90 -0.61; N -6.20 3.33 -0.53; N -1.82 0.94 -0.45; O -9.16 3.60 -0.39; O -3.26 3.66 -0.33; Al -0.06 0.09 -0.26; Al -1.59 2.75 -0.19; Al -6.16 5.31 -0.12; Al -7.76 2.59 0.11; Al -3.16 0.00 0.22; N -0.02 0.03 1.78; N -1.56 2.73 1.81; N -6.23 5.30 1.86; N -7.76 2.67 1.96; Al -0.03 3.62 2.44; Al -1.53 0.93 2.45; Al -7.77 0.85 2.46; Al -6.23 3.58 2.57; Al -3.07 3.57 2.58"}, "notes_on_the_results": {"doubts": ["In the capacitor that it's compared with, the bottom electrode's plane 1, counted from the film, rearranged, with atoms 1.5 Å (rms) from its crystal's sites.", "In the capacitor that it's compared with, the bottom face reacted in the search and isn't abrupt, as the electrode took 2 of the film's N in each cell, against 6 of its cations in a plane.", "An atom of O ended 0.1 Å from the emptied site, so the vacancy has changed its form.", "Atoms near the defect ended up to 5.6 Å from their sites, so the energy includes their moving, and it may be spread over several sites."]}, "run_times": ["r²SCAN+rVV10 relaxation of the film's bulk crystal in VASP (4 atoms): 126 s on 32 vCPUs (AMD EPYC).", "r²SCAN+rVV10, PBEsol, LDA, RPBE, TASK band edges of the film's bulk crystal in VASP (4 atoms): 22 s on 32 vCPUs (AMD EPYC).", "HSE06 band edges of the film's bulk crystal in VASP (4 atoms): 49 s on 32 vCPUs (AMD EPYC).", "r²SCAN+rVV10 Berry phases and PBEsol optical permittivity of the film's bulk crystal in VASP (4 atoms): 206 s on 32 vCPUs (Intel Xeon).", "r²SCAN+rVV10 relaxation of an electrode's bulk crystal in VASP (6 atoms): 997 s on 16 vCPUs (AMD EPYC).", "search for an interface's structure with the learned potential PET-MAD, 2 runs (96 atoms): 482 to 642 s each on 32 vCPUs (AMD EPYC).", "first relaxation of a capacitor with the learned potential PET-MAD, 5 runs (120 to 144 atoms): 15 to 35 s each on 8 vCPUs (AMD EPYC, Intel Xeon).", "r²SCAN+rVV10 relaxation of a capacitor in VASP, with steps from PET-MAD, 7 runs (120 to 144 atoms): 645 to 1,484 s each on 32 vCPUs (AMD EPYC, Intel Xeon).", "search for a defect's site with the learned potential PET-MAD, 3 runs (144 atoms): 285 to 544 s each on 32 vCPUs (AMD EPYC, Intel Xeon).", "r²SCAN+rVV10 single point of a capacitor in VASP, with Bader charges by critic2, 2 runs (144 atoms): 476 to 617 s each on 32 vCPUs (AMD EPYC, Intel Xeon).", "PBEsol, LDA, RPBE single points of a capacitor in VASP, 2 runs (144 atoms): 497 to 613 s each on 32 vCPUs (AMD EPYC, Intel Xeon).", "PBEsol single point of a capacitor in VASP, 2 runs (144 atoms): 587 to 760 s each on 32 vCPUs (AMD EPYC, Intel Xeon).", "r²SCAN+rVV10 single point of a capacitor with spin in VASP, 2 runs (144 atoms): 1,209 to 1,381 s each on 32 vCPUs (AMD EPYC).", "TASK single point of a capacitor in VASP (144 atoms): 479 s on 32 vCPUs (AMD EPYC).", "r²SCAN+rVV10 band edges and Berry phase of a crystal that repeats the film's middle in VASP (4 atoms): 40 s on 32 vCPUs (AMD EPYC)."]}